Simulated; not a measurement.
{"material": "R-3m Bi₂Te₃(0001) on F-43m GaN(110)", "family": "junctions of semiconductors and insulators", "design": {"substrate": "GaN F-43m", "film": "Bi2Te3", "fit": 1}, "method": "One abrupt interface between two stoichiometric slabs in vacuum, at 0 K, with the film strained to the substrate. Indices are on the axes of each space group's standard setting. Each crystal was relaxed beforehand in r²SCAN+rVV10 in VASP. The learned potential PET-MAD ranked its faces and endings, and with D3 chose the arrangement, and but for magnetic metals and some other magnets set the film's thinning and inner displacements and each slab's far face, which DFT holds as they are. r²SCAN+rVV10 in our DFT code (PAW, 480 eV, dipole correction) relaxed up to 6 Å on each side of the interface, and the same atoms of each slab alone, for up to three pairs of endings. The values are those of the pair with the highest work of separation less the cost of its two cuts, which is the potential's less what the bare slabs gain in DFT. Band edges are those of the unstrained bulk crystals in HSE06, plus any spin–orbit shift, lined up by the atoms' potentials in each slab's middle, and followed to the interface along any field there. The spin–orbit shifts of Bi₂Te₃ are HSE06's own, on that build. They're how far the whole zone's edges move, against the mean potential, when the coupling is turned on. The spin–orbit shifts of GaN are from r²SCAN in VASP.", "check_against_measurements": {"summary": "The valence offsets were compared with published measurements on 103 pairs, whatever face was measured, and the conduction offsets on 40, many of them derived from measured gaps. They were 0.91 and 0.93 eV off (root mean square). Half of the valence offsets were within 0.38 eV, but 19 missed by over 1 eV, and the worst by 3.9 eV. Sorted afterwards, those with a face that is said to be made neutral by a partly filled plane, or with a warning of a field, did no better than predicting no change, and those with a gap of over 6 eV were about 1.2 eV off. The work and the dipole are unchecked. About a fifth of the library was added after this comparison: most of its magnets, ordered alloys and semimetals, every crystal of over 24 atoms, and those with Pr, Nd or a noble gas.", "properties": {"valence offset": {"bar": "missed, with a mean error in a change of 0.92 eV, against a bar of 0.35 and 1.76 for predicting no change", "least_change_taken_as_resolved": "0.95 eV"}, "conduction offset": {"bar": "missed, with a mean error in a change of 0.70 eV, against a bar of 0.35 and 1.42 for predicting no change", "least_change_taken_as_resolved": "0.95 eV"}}}, "known_limit": "Our DFT code often warns that a k-mesh, which is shifted off Γ, lacks the crystal's symmetry. For 107 bulk crystals with that warning, the HSE06 gaps were within 0.1 eV of VASP's. Its effect on the slabs is untested.", "warnings": ["Nothing tests how far the two crystals would react in time, or whether this interface could be grown. Other faces, endings or oxygen contents can give very different values."], "caution": "Some of these results are doubtful; see the notes after them.", "substrate": {"formula": "GaN", "space_group": "F-43m", "lattice_lengths_A": [4.497, 4.497, 4.497], "face": "(110)", "cells_in_the_ending": 1, "outer_planes_before_relaxing": "GaN, GaN at 1.6 Å", "on_the_relaxed_bare_face": "each element's outermost atom lies at a depth of 0.0 Å for N and 0.2 Å for Ga", "hse06_gap_eV": 3.0, "r2scan_rvv10_gap_without_spin_orbit_coupling_eV": 2.14, "spin_orbit_coupling_included": true, "bare_ionisation_energy_eV": 6.66, "bare_electron_affinity_eV": 3.66}, "film": {"formula": "Bi2Te3", "space_group": "R-3m", "lattice_lengths_A": [4.393, 4.393, 31.582], "face": "(0001)", "cells_in_the_ending": 1, "outer_planes_before_relaxing": "Te, Bi at 1.7 Å", "on_the_relaxed_bare_face": "each element's outermost atom lies at a depth of 0.0 Å for Te and 1.6 Å for Bi", "note": "The lattice lengths are the unstrained crystal's, and the bare levels the strained film's.", "hse06_gap_eV": 0.08, "r2scan_rvv10_gap_without_spin_orbit_coupling_eV": 0.72, "spin_orbit_coupling_included": true, "bare_ionisation_energy_eV": 5.44, "bare_electron_affinity_eV": 5.36}, "fit": "4 cells of Bi₂Te₃(0001) on 5 of GaN(110), with [1-210] along [001], in 71.5 Å² and 180 atoms; the film is strained by +4.5% and +2.4% in the plane and −4.5% along its normal", "values": {"valence_offset_eV": 0.86, "conduction_offset_eV": -2.06, "work_of_separation_J_per_m2": 0.36, "shortest_distance_across_A": 2.95, "interface_dipole_eV": -0.37, "alignment": "straddling (type I), with the lower conduction edge in Bi₂Te₃ and the higher valence edge in Bi₂Te₃"}, "standard_errors": {}, "definitions": {"valence_offset_eV": "The film's valence edge less the substrate's.", "conduction_offset_eV": "The film's conduction edge less the substrate's.", "work_of_separation_J_per_m2": "The energy to part the interface into two relaxed slabs, with the film still strained.", "shortest_distance_across_A": "The shortest distance between an atom of the substrate and one of the film.", "interface_dipole_eV": "How far joining raises the film's levels against the substrate's, from where a common vacuum level puts them."}, "search": ["the learned potential PET-MAD, with D3's dispersion, relaxed 32 placings, and has a work of separation of 0.36 J/m² for this one", "GaN ends, before relaxing and in one cell of its face, in GaN, GaN at 1.6 Å", "Bi₂Te₃ ends, before relaxing and in one cell of its face, in Te, Bi at 1.7 Å"], "other_endings": [], "bonding": "shortest distance across 2.95 Å (Te–Ga, the film's atom first); contacts within 1.17 times their covalent radii and 0.7 Å of both atoms' shortest: Te–Ga 2.8 per nm² at 2.95–3.00 Å", "structure": {"cell_A": [[0.0, 4.497, 0.0], [-15.898, 0.0, 0.0], [0.0, 0.0, 61.44]], "symbols": "Ga N Ga N Ga N Ga N Ga N Ga N Ga N Ga N Ga N Ga N Ga N Ga N Ga N Ga N Ga N Ga N Ga N Ga N Ga N Ga N Ga N Ga N Ga N Ga N Ga N Ga N Ga N Ga N Ga N Ga N Ga N Ga N Ga N Ga N Ga N Ga N Ga N Ga N Ga N Ga N Ga N Ga N Ga N Ga N Ga N Ga N Ga N Ga N Ga N Ga N Ga N Ga N Ga N Ga N Ga N Ga N Ga N Ga N Ga N Ga N Te Bi Te Bi Te Te Bi Te Bi Te Te Bi Te Bi Te Te Bi Te Bi Te Te Bi Te Bi Te Te Bi Te Bi Te Te Bi Te Bi Te Te Bi Te Bi Te Te Bi Te Bi Te Te Bi Te Bi Te Te Bi Te Bi Te Te Bi Te Bi Te", "substrate_atoms": 120, "positions_from_the_learned_potential_A": [[-11.13, 2.47, 7.18], [-9.54, 3.36, 6.95], [-12.72, 0.02, 8.51], [-11.13, 1.12, 8.55], [-11.13, 2.26, 10.16], [-12.72, 3.38, 10.14], [-12.72, 0.0, 11.73], [-11.13, 1.12, 11.73], [-11.13, 2.25, 13.32], [-12.72, 3.37, 13.32], [-9.54, 0.0, 14.91], [-11.13, 1.12, 14.91], [-11.13, 2.25, 16.5], [-9.54, 3.37, 16.5], [-12.72, 0.0, 18.09], [-11.13, 1.12, 18.09], [-11.13, 2.24, 19.68], [-12.71, 3.37, 19.68], [-12.71, 0.0, 21.26], [-11.13, 1.13, 21.28], [-11.13, 2.24, 22.91], [-12.72, 3.36, 22.87], [-12.74, 0.17, 24.32], [-11.13, 1.08, 24.45], [-7.95, 2.47, 7.18], [-6.36, 3.36, 6.95], [-9.54, 0.02, 8.51], [-7.95, 1.12, 8.55], [-7.95, 2.26, 10.16], [-9.54, 3.38, 10.14], [-9.54, 0.0, 11.73], [-7.95, 1.12, 11.73], [-7.95, 2.25, 13.32], [-9.54, 3.37, 13.32], [-6.36, 0.0, 14.91], [-7.95, 1.12, 14.91], [-7.95, 2.25, 16.5], [-6.36, 3.37, 16.5], [-9.54, 0.0, 18.09], [-7.95, 1.12, 18.09], [-7.95, 2.24, 19.68], [-9.54, 3.37, 19.68], [-9.54, 4.5, 21.27], [-7.95, 1.13, 21.28], [-7.95, 2.25, 22.91], [-9.54, 3.35, 22.87], [-9.54, 0.15, 24.3], [-7.95, 1.09, 24.46], [-4.77, 2.47, 7.18], [-3.18, 3.36, 6.95], [-6.36, 0.02, 8.51], [-4.77, 1.12, 8.55], [-4.77, 2.26, 10.16], [-6.36, 3.38, 10.14], [-6.36, 0.0, 11.73], [-4.77, 1.12, 11.73], [-4.77, 2.25, 13.32], [-6.36, 3.37, 13.32], [-3.18, 0.0, 14.91], [-4.77, 1.12, 14.91], [-4.77, 2.25, 16.5], [-3.18, 3.37, 16.5], [-6.36, 0.0, 18.09], [-4.77, 1.12, 18.09], [-4.78, 2.25, 19.67], [-6.37, 3.37, 19.68], [-6.37, 0.0, 21.26], [-4.78, 1.13, 21.25], [-4.78, 2.27, 22.85], [-6.36, 3.37, 22.88], [-6.34, 0.17, 24.33], [-4.75, 1.14, 24.38], [-1.59, 2.47, 7.18], [-15.9, 3.36, 6.95], [-3.18, 0.02, 8.51], [-1.59, 1.12, 8.55], [-1.59, 2.26, 10.16], [-3.18, 3.38, 10.14], [-3.18, 0.0, 11.73], [-1.59, 1.12, 11.73], [-1.59, 2.25, 13.32], [-3.18, 3.37, 13.32], [-0.0, 0.0, 14.91], [-1.59, 1.12, 14.91], [-1.59, 2.25, 16.5], [-0.0, 3.37, 16.5], [-3.18, 0.0, 18.09], [-1.59, 1.12, 18.09], [-1.59, 2.25, 19.66], [-3.18, 3.36, 19.66], [-3.18, 0.01, 21.21], [-1.59, 1.13, 21.24], [-1.59, 2.26, 22.85], [-3.18, 3.36, 22.81], [-3.19, 0.2, 24.18], [-1.6, 1.08, 24.38], [-14.31, 2.47, 7.18], [-12.72, 3.36, 6.95], [-15.9, 0.02, 8.51], [-14.31, 1.12, 8.55], [-14.31, 2.26, 10.16], [-15.9, 3.38, 10.14], [0.0, 0.0, 11.73], [-14.31, 1.12, 11.73], [-14.31, 2.25, 13.32], [0.0, 3.37, 13.32], [-12.72, 0.0, 14.91], [-14.31, 1.12, 14.91], [-14.31, 2.25, 16.5], [-12.72, 3.37, 16.5], [0.0, 0.0, 18.09], [-14.31, 1.12, 18.09], [-14.3, 2.25, 19.67], [-0.0, 3.37, 19.66], [-15.89, 0.01, 21.22], [-14.31, 1.13, 21.25], [-14.3, 2.26, 22.86], [-0.01, 3.35, 22.82], [-15.9, 0.19, 24.19], [-14.34, 1.13, 24.4], [-12.13, 2.42, 54.49], [-10.79, 0.17, 52.86], [-9.44, 2.42, 50.85], [-12.06, 2.42, 48.89], [-10.73, 0.17, 47.25], [-9.45, 2.42, 44.39], [-8.11, 0.17, 42.75], [-10.75, 0.17, 40.79], [-9.41, 2.42, 38.83], [-8.08, 0.17, 37.19], [-10.77, 0.17, 34.33], [-9.43, 2.42, 32.69], [-12.03, 2.51, 30.73], [-10.64, 0.13, 28.75], [-9.35, 2.58, 27.0], [-8.15, 0.17, 54.49], [-6.81, 2.42, 52.86], [-5.47, 0.17, 50.85], [-8.09, 0.17, 48.89], [-6.75, 2.42, 47.25], [-5.47, 0.17, 44.39], [-4.14, 2.42, 42.75], [-6.77, 2.42, 40.79], [-5.44, 0.17, 38.83], [-4.1, 2.42, 37.19], [-6.8, 2.42, 34.33], [-5.46, 0.17, 32.69], [-8.08, 0.09, 30.81], [-6.86, 2.41, 28.75], [-5.51, 0.03, 27.2], [-4.18, 2.42, 54.49], [-2.84, 0.17, 52.86], [-1.49, 2.42, 50.85], [-4.11, 2.42, 48.89], [-2.78, 0.17, 47.25], [-1.5, 2.42, 44.39], [-0.16, 0.17, 42.75], [-2.8, 0.17, 40.79], [-1.46, 2.42, 38.83], [-0.13, 0.17, 37.19], [-2.82, 0.17, 34.33], [-1.49, 2.42, 32.69], [-4.07, 2.51, 30.7], [-2.7, 0.14, 28.72], [-1.35, 2.55, 27.04], [-0.2, 0.17, 54.49], [-14.76, 2.42, 52.86], [-13.41, 0.17, 50.85], [-0.14, 0.17, 48.89], [-14.7, 2.42, 47.25], [-13.42, 0.17, 44.39], [-12.08, 2.42, 42.75], [-14.72, 2.42, 40.79], [-13.39, 0.17, 38.83], [-12.05, 2.42, 37.19], [-14.75, 2.42, 34.33], [-13.41, 0.17, 32.69], [-0.16, 0.13, 30.69], [-14.7, 2.42, 28.75], [-13.24, 0.06, 27.22]], "relaxed_positions_A": [[-11.13, 2.47, 7.18], [-9.54, 3.36, 6.95], [-12.72, 0.02, 8.51], [-11.13, 1.12, 8.55], [-11.13, 2.26, 10.16], [-12.72, 3.38, 10.14], [-12.72, 0.0, 11.73], [-11.13, 1.12, 11.73], [-11.13, 2.25, 13.32], [-12.72, 3.37, 13.32], [-9.54, 0.0, 14.91], [-11.13, 1.12, 14.91], [-11.13, 2.25, 16.5], [-9.54, 3.37, 16.5], [-12.72, 0.0, 18.09], [-11.13, 1.12, 18.09], [-11.13, 2.24, 19.69], [-12.71, 3.37, 19.68], [-12.71, 0.0, 21.26], [-11.13, 1.13, 21.28], [-11.13, 2.24, 22.91], [-12.72, 3.36, 22.88], [-12.73, 0.18, 24.31], [-11.13, 1.09, 24.46], [-7.95, 2.47, 7.18], [-6.36, 3.36, 6.95], [-9.54, 0.02, 8.51], [-7.95, 1.12, 8.55], [-7.95, 2.26, 10.16], [-9.54, 3.38, 10.14], [-9.54, 0.0, 11.73], [-7.95, 1.12, 11.73], [-7.95, 2.25, 13.32], [-9.54, 3.37, 13.32], [-6.36, 0.0, 14.91], [-7.95, 1.12, 14.91], [-7.95, 2.25, 16.5], [-6.36, 3.37, 16.5], [-9.54, 0.0, 18.09], [-7.95, 1.12, 18.09], [-7.95, 2.24, 19.69], [-9.54, 3.37, 19.68], [-9.54, 4.5, 21.26], [-7.95, 1.13, 21.28], [-7.95, 2.25, 22.91], [-9.54, 3.35, 22.87], [-9.54, 0.15, 24.29], [-7.95, 1.09, 24.47], [-4.77, 2.47, 7.18], [-3.18, 3.36, 6.95], [-6.36, 0.02, 8.51], [-4.77, 1.12, 8.55], [-4.77, 2.26, 10.16], [-6.36, 3.38, 10.14], [-6.36, 0.0, 11.73], [-4.77, 1.12, 11.73], [-4.77, 2.25, 13.32], [-6.36, 3.37, 13.32], [-3.18, 0.0, 14.91], [-4.77, 1.12, 14.91], [-4.77, 2.25, 16.5], [-3.18, 3.37, 16.5], [-6.36, 0.0, 18.09], [-4.77, 1.12, 18.09], [-4.78, 2.25, 19.67], [-6.36, 3.37, 19.68], [-6.37, 0.0, 21.26], [-4.78, 1.13, 21.25], [-4.78, 2.27, 22.85], [-6.36, 3.37, 22.88], [-6.34, 0.18, 24.32], [-4.75, 1.15, 24.4], [-1.59, 2.47, 7.18], [-15.9, 3.36, 6.95], [-3.18, 0.02, 8.51], [-1.59, 1.12, 8.55], [-1.59, 2.26, 10.16], [-3.18, 3.38, 10.14], [-3.18, 0.0, 11.73], [-1.59, 1.12, 11.73], [-1.59, 2.25, 13.32], [-3.18, 3.37, 13.32], [0.0, 0.0, 14.91], [-1.59, 1.12, 14.91], [-1.59, 2.25, 16.5], [0.0, 3.37, 16.5], [-3.18, 0.0, 18.09], [-1.59, 1.12, 18.09], [-1.59, 2.25, 19.67], [-3.18, 3.37, 19.66], [-3.18, 0.01, 21.22], [-1.59, 1.13, 21.24], [-1.59, 2.26, 22.86], [-3.18, 3.36, 22.82], [-3.19, 0.2, 24.19], [-1.59, 1.09, 24.4], [-14.31, 2.47, 7.18], [-12.72, 3.36, 6.95], [-15.9, 0.02, 8.51], [-14.31, 1.12, 8.55], [-14.31, 2.26, 10.16], [-15.9, 3.38, 10.14], [0.0, 0.0, 11.73], [-14.31, 1.12, 11.73], [-14.31, 2.25, 13.32], [0.0, 3.37, 13.32], [-12.72, 0.0, 14.91], [-14.31, 1.12, 14.91], [-14.31, 2.25, 16.5], [-12.72, 3.37, 16.5], [0.0, 0.0, 18.09], [-14.31, 1.12, 18.09], [-14.3, 2.25, 19.67], [0.0, 3.37, 19.66], [-15.89, 0.01, 21.23], [-14.3, 1.12, 21.25], [-14.31, 2.26, 22.87], [-0.0, 3.36, 22.82], [-15.9, 0.19, 24.2], [-14.34, 1.13, 24.41], [-12.13, 2.42, 54.53], [-10.79, 0.17, 52.9], [-9.44, 2.42, 50.89], [-12.06, 2.42, 48.93], [-10.73, 0.17, 47.29], [-9.45, 2.42, 44.43], [-8.11, 0.17, 42.79], [-10.75, 0.17, 40.83], [-9.41, 2.42, 38.87], [-8.08, 0.17, 37.24], [-10.77, 0.17, 34.37], [-9.44, 2.42, 32.74], [-12.04, 2.5, 30.75], [-10.65, 0.1, 28.78], [-9.36, 2.53, 27.02], [-8.15, 0.17, 54.53], [-6.81, 2.42, 52.9], [-5.47, 0.17, 50.89], [-8.09, 0.17, 48.93], [-6.75, 2.42, 47.29], [-5.47, 0.17, 44.43], [-4.14, 2.42, 42.79], [-6.77, 2.42, 40.83], [-5.44, 0.17, 38.87], [-4.1, 2.42, 37.24], [-6.8, 2.42, 34.37], [-5.46, 0.17, 32.74], [-8.08, 0.09, 30.81], [-6.84, 2.41, 28.77], [-5.5, 0.03, 27.19], [-4.18, 2.42, 54.53], [-2.84, 0.17, 52.9], [-1.49, 2.42, 50.89], [-4.11, 2.42, 48.93], [-2.78, 0.17, 47.29], [-1.5, 2.42, 44.43], [-0.16, 0.17, 42.79], [-2.8, 0.17, 40.83], [-1.46, 2.42, 38.87], [-0.13, 0.17, 37.24], [-2.82, 0.17, 34.37], [-1.49, 2.42, 32.74], [-4.07, 2.5, 30.73], [-2.69, 0.1, 28.76], [-1.38, 2.52, 27.02], [-0.2, 0.17, 54.53], [-14.76, 2.42, 52.9], [-13.42, 0.17, 50.89], [-0.14, 0.17, 48.93], [-14.7, 2.42, 47.29], [-13.42, 0.17, 44.43], [-12.08, 2.42, 42.79], [-14.72, 2.42, 40.83], [-13.39, 0.17, 38.87], [-12.05, 2.42, 37.24], [-14.75, 2.42, 34.37], [-13.41, 0.17, 32.74], [-0.15, 0.12, 30.7], [-14.72, 2.43, 28.76], [-13.25, 0.06, 27.22]], "largest_force_eV_per_A": 0.03}, "notes_on_the_results": {"warnings": ["Spin–orbit coupling may close or invert Bi₂Te₃'s gap, so its edges may be out by a few tenths of an eV.", "The comparison with measurements had no search of the whole zone, and took every spin–orbit shift from r²SCAN, so it doesn't test how the edges of Bi₂Te₃ are found here."]}, "run_times": ["structure search with the learned potential PET-MAD and D3 (180 atoms): 446 s on 16 vCPUs (AMD EPYC).", "r²SCAN+rVV10 potentials and edges of a bulk crystal in our DFT code, 2 runs (2 to 5 atoms): 6 to 7 s each on 16 vCPUs (AMD EPYC).", "HSE06 band edges of a bulk crystal in our DFT code, 2 runs (2 to 5 atoms): 4 to 10 s each on 16 vCPUs (AMD EPYC).", "r²SCAN+rVV10 relaxation of a slab in our DFT code, 3 runs (60 to 180 atoms): 99 to 590 s each on 16 vCPUs (AMD EPYC).", "r²SCAN+rVV10 single point of a slab in our DFT code (180 atoms): 380 s on 60 vCPUs (Intel Xeon).", "r²SCAN+rVV10 single point of a slab in our DFT code, 2 runs (60 to 120 atoms): 68 to 105 s each on 16 vCPUs (AMD EPYC).", "HSE06 band edges of GaN, at listed points and over the zone, in our DFT code (2 atoms): 10 s on 16 vCPUs (Intel Xeon).", "HSE06 band edges of Bi₂Te₃, at listed points and over the zone, in our DFT code (5 atoms): 14 s on 16 vCPUs (AMD EPYC).", "HSE06 band edges of Bi₂Te₃ over the zone, without and with spin–orbit coupling, each started from r²SCAN, in our DFT code (5 atoms): 174 s on 16 vCPUs (Intel Xeon)."]}